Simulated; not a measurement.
{"formula": "YTi2Sn", "space_group": "Cmcm", "property": "orbital make-up of the electronic states", "method": {"name": "r²SCAN, with Löwdin's projections of the states", "program": "our DFT code", "known_error": "In our tests on 61 crystals, our DFT code and VASP agreed within 0.05 eV on a centre and 1 point on a share nine times in ten, but another choice of orbitals often changes a share by 10 to 60% of itself, and typically moves a centre by 0.1 eV, or by 0.3 for an early metal's d and 0.7 for a metal's p."}, "notes": ["Our DFT code projects the states on free atoms' orbitals, made orthogonal by Löwdin's method, and our own script averages over energy, so counts and shares are approximate.", "A shell's centre is the mean energy of the middle 80% of its filled states, over all its element's atoms, and its marks are the means around their 10% and 90% points. Its count includes its share of the bonds, so a formally empty shell has one too.", "Energies are from the Fermi level, and states are counted down to −17 eV. A shell may have gaps between its marks, so its centre is a mean and needn't be a level. Weight in a distant band can pull a mark far out, and the centre too.", "Densities of states are of both spins, and are converged to about 5%, except beside narrow peaks and in dips. Those at the Fermi level are averaged over about 0.1 eV, so beside a steep edge they take in its tail.", "The rest of the states lies in shells that aren't named, such as most elements' outer s, or in no orbital, as between the atoms. Most metals' empty p shells aren't projected on, so their neighbours' counts and shares take in part of that weight.", "The d shell of Y is wide enough to take in part of the neighbours' states, so its weight in the filled states and at the Fermi level can be too high.", "These states are calculated without spin–orbit coupling, which would split Sn 5p."], "caution": "The crystal's structure or ground state is in some doubt; see the notes after the results.", "values": {"filled_shells": {"Y 4d": {"electrons_per_atom": 2.1, "centre_eV": -1.63, "lower_mark_eV": -5.6, "upper_mark_eV": -0.2}, "Ti 3d": {"electrons_per_atom": 2.9, "centre_eV": -1.17, "lower_mark_eV": -2.6, "upper_mark_eV": -0.4}, "Sn 5s": {"electrons_per_atom": 1.4, "centre_eV": -7.6, "lower_mark_eV": -8.3, "upper_mark_eV": -5.3}, "Sn 5p": {"electrons_per_atom": 3.3, "centre_eV": -2.15, "lower_mark_eV": -3.8, "upper_mark_eV": -0.8}}, "states_at_the_fermi_level_per_eV_per_atom": 0.47, "mean_states_per_eV_per_atom_in_ranges_from_the_fermi_level": {"−1.5 to 0 eV": 1.2, "−0.3 to 0 eV": 0.69, "0 to 0.3 eV": 0.42, "0 to 1.5 eV": 1.23}, "shares_at_the_fermi_level_percent": {"Ti 3d": 50, "Y 4d": 35, "Sn 5p": 8, "the rest": 7}, "states_at_the_fermi_level_per_eV_per_atom_of_its_element": {"Y 4d": 0.65, "Ti 3d": 0.47, "Sn 5s": 0.004, "Sn 5p": 0.16}}, "structure": {"cell": {"a": 4.208, "b": 20.285, "c": 4.209}, "sites": [["Y", "4c", 0, 0.1894, 0.25], ["Ti", "4c", 0, 0.5466, 0.25], ["Ti", "4c", 0, 0.9535, 0.25], ["Sn", "4c", 0, 0.3502, 0.25]], "relaxed_in": "r²SCAN", "starting_structure": "a guess, made by putting other elements into another crystal's structure, and relaxing or resizing it with learned potentials"}, "ground_state": {"method": "r²SCAN", "program": "our DFT code", "energy_above_hull_meV_per_atom": 1, "magnetic_order": "ferromagnetic", "kind_of_order_is_decided_in_this_method": false}, "notes_on_the_results": {"notes": ["Within 1.5 eV of the Fermi level the density of states, per eV and atom and averaged over about 0.1 eV, is highest (2.68) at +1.20 eV. It stays above half of that from +1.02 to +1.43 eV. Within 1.5 eV of the Fermi level it is lowest (0.41) at +0.15 eV.", "The remaining notes are on the crystal's structure and ground state.", "The magnetic order is undecided, since a rougher run with opposed spins, which are slight within the atomic spheres, ended near or below parallel spins and wasn't followed up. DFT often gives a metal weak moments that the real one lacks, so this one's may not be real."]}, "run_times": {"this_property": ["Our DFT code, r²SCAN single point with density of states (8 atoms, 9×9×9 k-mesh, 16×16×16 k-mesh for the density of states, spin-polarised): 1.8 min on 16 vCPUs (AMD EPYC)."]}}